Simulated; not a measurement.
{"series": "Adsorption of the methylsilanes on bare C54-TiSi₂(001)", "what_changes": "the number of methyl groups", "about": "These values are gathered from the members' own records, and the series may have further members that aren't given here. A pair of members is compared in the methods that have both. The methods disagree on it if two put it in opposite orders, each by more than any stated margin, and it's otherwise too close to tell if one is within that margin. Signs are counted likewise. A percentage is null where the mean size is within the margin. Agreement between methods doesn't show that they're right.", "quantities": [{"quantity": "adsorption energy, in eV", "methods_and_checks": ["Plane-wave PAW DFT, with one adsorbate in a periodic slab's cell. A learned potential proposed the poses, r²SCAN+rVV10 relaxed the best, and the other functionals took its lowest structure, which they relaxed again on metals and left as it was elsewhere, so another form may be lower in them. Each value is for the lowest structure found in which the adsorbate stays whole, counted from the clean slab and the free adsorbate, and is negative for binding. A member that reacted in every start, or in effect in its lowest structure, is missing. Reactions weren't searched for and no barrier was calculated, so a member with no remark on a lower product may be only metastable too. Members can also differ in their cell, as each one's coverage shows, and unlike surfaces in their slab's thickness and in how fully they're ended."], "members": [{"member": "SiH4", "note": "0.6 per nm²; H bonded to the surface's Ti at 1.85 Å; counted from a metastable form of the clean slab; its class is unchecked against measurements; its own record has a doubt", "r²SCAN+rVV10": -1.02, "rev-vdW-DF2": -0.95, "optB88-vdW": -0.98, "RPBE": -0.37}, {"member": "SiHMe3", "note": "0.6 per nm²; H bonded to the surface's Ti at 1.93 Å; counted from a metastable form of the clean slab; the search also met a lower product of a reaction, at -0.99 eV in r²SCAN+rVV10; its class is unchecked against measurements", "r²SCAN+rVV10": -0.89, "rev-vdW-DF2": -0.87, "optB88-vdW": -0.95}, {"member": "SiMe4", "note": "0.6 per nm²; H partly bonded to the surface's Ti at 2.40 Å; counted from a metastable form of the clean slab; its class is unchecked against measurements", "r²SCAN+rVV10": -0.71, "rev-vdW-DF2": -0.66, "optB88-vdW": -0.73}], "agreement": {"margin": 0.05, "all methods": {"on_each_member's_sign": {"agree": 3, "disagree": 0}, "on_each_pair's_order": {"agree": 2, "disagree": 0, "too_close_to_tell": 1}}, "rev-vdW-DF2 against r²SCAN+rVV10": {"on_each_member's_sign": {"agree": 3, "disagree": 0}, "on_each_pair's_order": {"agree": 3, "disagree": 0}, "mean_difference": 0.0467, "mean_absolute_difference_as_percent_of_the_mean_size": 5.3, "mean_absolute_difference_in_changes_between_members_as_percent_of_their_mean_size": 16.1}, "optB88-vdW against r²SCAN+rVV10": {"on_each_member's_sign": {"agree": 3, "disagree": 0}, "on_each_pair's_order": {"agree": 2, "disagree": 0, "too_close_to_tell": 1}, "mean_difference": -0.0133, "mean_absolute_difference_as_percent_of_the_mean_size": 4.6, "mean_absolute_difference_in_changes_between_members_as_percent_of_their_mean_size": 32.3}}}]}